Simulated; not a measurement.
{"property": "migration barrier, by several methods", "host": "GaP", "host_structure": "zinc-blende", "defect": "interstitial N", "charge": -1, "unpaired_electrons": 0, "definition": "The highest point of the lowest path that was found on which the guest can travel without end in at least one direction, counted from the defect's lowest form (a form is a relaxed local minimum), at a fixed charge and spin. As for diffusion in equilibrium, the path needn't pass through that form, though a guest that starts there has to get out of it first. The guest may take a host atom's site while that atom stays beside it (within 3.3 Å for the lowest form, unless the path has a lower one, and about 4.7 Å on the way, or 0.3 Å more in the larger cell). It leaves out the energy to form the defect, and any trapping at others. That path is r²SCAN's, for travel in all three dimensions. A rough first look in r²SCAN tried the charges +3, +1, 0 and −1, and set aside +3, for which it had no lowest form that held its carriers. This one was taken as the lowest of the rest over part of the gap. It needn't be the stable one at a given Fermi level.", "in_every_method": "The structures are r²SCAN's, in fixed supercells on the host's r²SCAN lattice, and the other methods' values are at those. A method shares the doubts of those that it builds on. There is no zero-point, thermal or spin–orbit term, and the two functionals have no added dispersion term. The values are for supercells with no spin polarisation, and a state with opposite moments on two parts of the defect can be lower. A charged cell has a uniform background, and no correction, which would nearly cancel in a barrier.", "check_against_measurements": "The measured barriers were of guests and vacancies, mostly in silicon, all under 2.1 eV, and none of a halogen. RPA+ and CCSD(T) came no nearer than r²SCAN. The search can miss a lower form or path, which no later method would mend, and a measured barrier can include trapping or be along a harder direction.", "methods": [{"method": "r²SCAN", "program": "dft", "how": "Plane-wave PAW DFT, on the host's r²SCAN lattice, with the supercell fixed and all atoms free. Forms were relaxed from many starts and joined by climbing-image elastic bands, in r²SCAN at 420 eV, in 64 sites with 2×2×2 k-points. The search then went on from its low forms and hops in 216 sites with one mean-value k-point. In all it took 84 relaxations and 74 bands in r²SCAN. r²SCAN's barrier is from single points on the deciding structures, at 520 eV with 2×2×2 k-points. Those runs were made earlier, and aren't among the times below.", "known_error": "It missed 20 measured barriers in covalent semiconductors by 0.11 eV on average (at worst 0.75 too low).", "barrier_eV": 1.92}, {"method": "HSE06", "program": "dft", "how": "r²SCAN's value, plus the change from r²SCAN to HSE06 in self-consistent single points, in 64 sites at 520 eV with 2×2×2 k-points.", "known_error": "It missed 20 measured barriers in covalent semiconductors by 0.14 eV on average (at worst 0.76 too low).", "barrier_eV": 2.05}, {"method": "RPA+ on r²SCAN's orbitals", "program": "dft", "how": "r²SCAN's value, plus the change from r²SCAN to exact exchange with random-phase correlation and a local short-range correction, evaluated once on r²SCAN's orbitals. That is for the whole cell of 64 sites at 500 eV, without the cores' correlation, at the one k-point (½, ½, 0).", "known_error": "It missed 19 measured barriers in covalent semiconductors by 0.11 eV on average (at worst 0.78 too low). Another k-point moved its change by up to 0.24 eV in a test with a small gap, and by 0.03 or less in four others.", "barrier_eV": 1.95, "each_run_with_its_scf": ["15.8 minutes on 32 vCPUs, with 18 GiB", "16.8 minutes on 32 vCPUs, with 18 GiB"]}, {"method": "RPA+ on HSE06's orbitals", "program": "dft", "how": "HSE06's value, plus the change from HSE06 to exact exchange with random-phase correlation and a local short-range correction, evaluated once on HSE06's orbitals. That is for the whole cell of 64 sites at 500 eV, without the cores' correlation, at the one k-point (½, ½, 0).", "known_error": "It missed 20 measured barriers in covalent semiconductors by 0.11 eV on average (at worst 0.77 too low). Other k-points moved its change by up to 0.05 eV in five hops in Si and Ge.", "barrier_eV": 1.97, "each_run_with_its_scf": ["19.1 minutes on 32 vCPUs, with 23 GiB", "22.0 minutes on 32 vCPUs, with 23 GiB"]}, {"method": "CCSD(T) embedded in RPA+", "program": "dft", "how": "The value in RPA+ on HSE06's orbitals, plus the change when coupled cluster with singles, doubles and perturbative triples replaces it for 42 electrons on and around 1 N, 2 P and 2 Ga, in the same cell and at the same k-point. It keeps about 8 to 11 virtual natural orbitals for each occupied one, with an MP2 correction for more. The rest of the crystal stays in RPA+.", "known_error": "It missed 20 measured barriers in covalent semiconductors by 0.11 eV on average (at worst 0.73 too low). A larger region or more virtual orbitals moved it by up to 0.03 eV in five simple closed-shell hops.", "doubts": ["Some of these results are doubtful; see the notes after them."], "barrier_eV": 1.96, "each_run_with_its_scf_and_rpa": ["39.8 minutes on 32 vCPUs, with 35 GiB", "47.0 minutes on 32 vCPUs, with 35 GiB"], "notes_on_the_results": {"doubts": ["The region's orbitals weren't clearly set apart from the rest in both structures, so the two regions may not be alike."]}}], "warnings_in_those_runs": {"correlation_precision": "With these settings, the correlated method runs partly below double precision."}, "structures": {"about": "r²SCAN's places in the smaller cell, in Å, of the atoms near the change, at the minimum and then at the saddle, where like atoms are paired by nearness. The saddle needn't lie beside the minimum, so the arrows needn't show a single hop, and an atom's periodic image may be nearer to the guest than the place that is shown. A star marks CCSD(T)'s region.", "unit_cell_ang": [[5.451, 0.0, 0.0], [0.0, 5.451, 0.0], [0.0, 0.0, 5.451]], "supercell_ang": [[0.0, 0.0, 10.902], [10.902, 0.0, 0.0], [0.0, 10.902, 0.0]], "atoms": ["N* 0.00 0.00 0.00 → -0.24 -1.25 -0.06", "P* 1.57 0.39 -0.38 → 1.15 0.14 -0.21", "Ga* -0.49 -1.25 1.26 → -0.24 -1.25 1.74", "Ga* -0.40 1.36 -1.35 → -0.20 1.50 -1.47", "P* -1.70 -2.71 -0.10 → -1.63 -2.64 -0.21", "Ga -0.24 -3.98 -1.44 → -0.28 -4.01 -1.47", "Ga 2.65 -1.29 -1.48 → 2.51 -1.21 -1.47", "Ga -2.99 -1.29 -1.47 → -2.99 -1.30 -1.47", "P -1.70 0.11 2.72 → -1.67 0.17 2.79", "P -1.65 0.08 -2.85 → -1.61 0.11 -2.80"]}, "run_times": ["r²SCAN single point, in the DFT code, 2 runs (65 atoms): 18 to 24 s each on 16 vCPUs (AMD EPYC).", "HSE06 single point, in the DFT code, 2 runs (65 atoms): 101 to 125 s each on 16 vCPUs (AMD EPYC).", "RPA+ single point on r²SCAN's orbitals, in the DFT code, 2 runs (65 atoms): 947 to 1,011 s each on 32 vCPUs (AMD EPYC).", "RPA+ single point on HSE06's orbitals, in the DFT code, 2 runs (65 atoms): 1,149 to 1,320 s each on 32 vCPUs (AMD EPYC).", "CCSD(T) within RPA+ single point on HSE06's orbitals, in the DFT code, 2 runs (65 atoms): 2,391 to 2,821 s each on 32 vCPUs (AMD EPYC)."]}